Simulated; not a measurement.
{"reaction": "InF3 + BBr3 → InBrF2 + BBr2F", "what": "Exchange of ligands in the gas: F on In changes places with Br on the B of BBr3.", "about": "One reaction of two uncharged molecules in the gas. The first is a precursor for atomic layer or chemical vapour deposition, a fragment of one or the product of its earlier exchanges, and the other a co-reactant, etchant, by-product or radical that it may meet. Such reactions run where doses overlap, and are only analogues of those on a surface. The reaction was listed by rule, so the same pair may react faster in another way, and its molecules may never have been made. Each is taken as a monomer, though some, such as BH3 and many of Al's, dimerise. Formulas show which atoms are joined, and no multiple bonds.", "method": {"program": "PySCF 2.15.1, in Gaussian basis sets with density fitting. Elements beyond Kr have scalar-relativistic core potentials, and lighter ones no relativity.", "search": "The learned potential OrbMol-v2 searched each molecule's shapes, conformers and spins. It sought the path from random guesses with the bonds half made, and by drawing the free molecules together, and followed each saddle down on both sides. Isomers of one complex are taken to interconvert freely.", "structures": "The lowest few forms of each molecule and the lowest path's saddles were relaxed in ωB97X-D3(BJ), in def2-TZVP with def2-SVP on C and H. So were that path's intermediates, and the reactants' complex and the deepest one where the potential binds them by over 34 kJ/mol, in one whole spin. That functional also gave the harmonic vibrations (by finite differences), the dipoles, the Mayer bond orders and the Hirshfeld charges, whose free atoms are spherical, spin-restricted Hartree–Fock ones.", "energies": "Single points on those structures in def2-TZVPD, with no counterpoise correction. ωB97M-V is the main method, and each molecule has the spin that is lowest in it. Open shells are unrestricted, and so is a singlet saddle, pair's complex or molecule with a partly filled d shell, where ωB97X-D3(BJ) finds that lower. Those states were tested for stability only in that functional, from which the others start. The d⁰ molecules of Cr, Ru and Os were tested too, unless a doubt says otherwise, but are taken as open shells only where all four functionals prefer that by 8 kJ/mol or more, since exact exchange favours it. Other singlet molecules are restricted and untested. r²SCAN has no exact exchange, and usually puts barriers too low. Spin–orbit coupling is left out, but for the levels of free O, OH and halogen atoms, which are from separate first-order PBE0 runs in our DFT code.", "CCSD(T)": "On restricted Hartree–Fock orbitals with a frozen core, in def2-TZVPP, plus MP2's change on going to def2-QZVPP. It isn't extrapolated to a complete basis. Transition metals' outer s and p shells, and the d shells of Ga to Br and In to I, are correlated in these valence bases with no counterpoise correction, which overbinds their saddles and complexes (by up to 26 kJ/mol, or 39%, in a few tests in MP2).", "thermal_terms": "Ideal gases at 1 bar, of rigid rotors with unscaled harmonic vibrations, each in one conformer. The entropy of modes under about 100 cm⁻¹ is damped by Grimme's formula. All the methods share these terms.", "rates": "Transition-state theory from the free reactants over each saddle, with Eckart's tunnelling. That is in series with their meeting, as hard spheres 5 Å across, and with the products' parting, by detailed balance with such a meeting (or for a single product, with its falling apart at kT/h). They're forward rates, in the limit of high pressure, with any complex in a steady state. An error of 10 kJ/mol changes one eightfold at 300 °C. The shared entropies' error can be tenfold too, and isn't in the spread."}, "known_errors": ["Against measurements on small molecules, ωB97M-V missed three of our five marks. Its reaction enthalpies are off by 7 kJ/mol on average (8%) in 27 cases with no transition metal, which passed, and by 20 (24%) in 14 with one, which missed. Its 16 rates of abstraction are off threefold on average, which passed. Its 12 other rates are off twentyfold, and their changes between like cases by 106%, which missed. The worst are its only two of transition metals: Ti(NMe2)4 with NH3 is ten million times too slow, for no known reason, and Fe(CO)4 with H2, which changes spin, 20,000 times too fast. Its 20 activation energies are off by 7 kJ/mol (42%), which missed. In that order CCSD(T), which lacks that Ti case, is off by 6%, 16%, elevenfold, eightfold and 21%. Four more cases have no calculated rate. Nearly all the rates are of silanes and germanes, and none is of Mo, W, Ru, Rh or Ir, nor of an exchange between centres, a silylation, an addition to an oxo or a transfer of O.", "In 47 random cases with a rate, most of them small, a separate search from other random starts gave one over ten times higher in 1 (2%), by 300,000 times, and over ten times lower in 2.", "DFT refines only the potential's lowest saddle for a stage, unless that fails. "], "molecules": {"InF3": {"spin": "singlet", "reacting_bonds": ["In–F 1.92 Å, order 0.91"], "charges_e": ["In +0.99"], "dipole_D": 0.01, "symmetry_number": 6}, "BBr3": {"spin": "singlet", "reacting_bonds": ["B–Br 1.89 Å, order 1.38"], "charges_e": ["B +0.09"], "dipole_D": 0.0, "symmetry_number": 6}, "InBrF2": {"spin": "singlet", "reacting_bonds": ["In–Br 2.40 Å, order 1.11"], "charges_e": ["In +0.82"], "dipole_D": 1.68, "symmetry_number": 2}, "BBr2F": {"spin": "singlet", "reacting_bonds": ["B–F 1.31 Å, order 1.29"], "charges_e": ["B +0.20"], "dipole_D": 0.29, "symmetry_number": 2}}, "reaction_enthalpy_at_298_K_kJ_mol": {"ωB97M-V": -152.9, "PW6B95-D3(BJ)": -153.5, "PBE0-D3(BJ)": -150.0, "r²SCAN-D4": -150.3, "CCSD(T)": -147.8, "range": "5.7 kJ/mol, 4% of their mean size", "signs": "agree"}, "of_which_zero_point_kJ_mol": 2.9, "reaction_entropy_at_298_K_J_mol_K": 15.4, "ωB97M-V_reaction_free_energy_at_1_bar_kJ_mol": {"100 °C": -158.6, "200 °C": -159.9, "300 °C": -161.2, "400 °C": -162.4}, "paths": [{"whole_spin": "singlet", "tries": 64, "path": "The lowest found. A lower one may exist.", "stages": [{"no_barrier": "On the potential the free reactants can fall together into the products' complex with no barrier. ωB97X-D3(BJ) single points at 25 places on that approach, from +0 to -249 kJ/mol over those molecules in their lowest spins, show none over 4 kJ/mol, though one between two of them wouldn't show, and that functional and basis tend to bind more than ωB97M-V does."}], "lowest_complexes_found": [{"what": "the products' complex", "enthalpy_over_the_free_reactants_at_298_K_kJ_mol": {"ωB97M-V": -231.6, "PW6B95-D3(BJ)": -225.4, "PBE0-D3(BJ)": -220.3, "r²SCAN-D4": -224.6, "range": "11.3 kJ/mol, 5% of their mean size", "signs": "agree"}, "entropy_at_298_K_J_mol_K": -167.8, "parting": ["In–F 2.16 Å, order 0.31", "B–Br 4.33 Å, order 0.00"], "forming": ["In–Br 2.38 Å, order 1.18", "B–F 1.49 Å, order 0.81"], "other_bonds_between_the_two": ["F–B 1.49 Å, order 0.81"], "charge_on_the_first_reactants_atoms_e": 0.2}, {"what": "the reactants' complex", "enthalpy_over_the_free_reactants_at_298_K_kJ_mol": {"ωB97M-V": -45.8, "PW6B95-D3(BJ)": -45.7, "PBE0-D3(BJ)": -44.1, "r²SCAN-D4": -49.0, "range": "4.9 kJ/mol, 11% of their mean size", "signs": "agree"}, "entropy_at_298_K_J_mol_K": -141.1, "parting": ["In–F 1.94 Å, order 0.84", "B–Br 1.94 Å, order 1.18"], "forming": ["In–Br 2.77 Å, order 0.30", "B–F 3.96 Å, order 0.00"], "charge_on_the_first_reactants_atoms_e": -0.34}]}], "rates": {"no_saddle": "The methods enter only by the reaction's free energy, so their agreement says nothing of the rate's error.", "°C": [100, 200, 300, 400], "log10_rate_constant_cm3_per_molecule_and_s": {"hard spheres": [-9.7, -9.6, -9.6, -9.5]}, "ωB97M-V_log10_chance_per_collision": [0.0, 0.0, 0.0, 0.0], "ωB97M-V_limited_at_300_°C_by": "the reactants' meeting, so this is only a ceiling, and the need to line up can make the real rate far lower"}, "run_times": ["search over shapes, conformers and spins, with the learned potential OrbMol-v2, 4 runs (4 atoms): 13 to 21 s each on 4 vCPUs (AMD EPYC).", "ωB97X-D3(BJ) relaxations and vibrations, and single points in four functionals, in PySCF (4 atoms): 51 s on 4 vCPUs (AMD EPYC).", "ωB97X-D3(BJ) relaxations and vibrations, and single points in four functionals, in PySCF, 3 runs (4 atoms): 86 to 130 s each on 8 vCPUs (AMD EPYC).", "search for a reaction's path, with the learned potential OrbMol-v2 (8 atoms): 115 s on 16 vCPUs (AMD EPYC).", "ωB97X-D3(BJ) single points along a path, in PySCF (8 atoms): 307 s on 16 vCPUs (AMD EPYC).", "ωB97X-D3(BJ) relaxation of a complex, its vibrations, and single points in four functionals, in PySCF, 2 runs (8 atoms): 922 to 1,083 s each on 16 vCPUs (AMD EPYC).", "CCSD(T) in a triple-zeta basis, and MP2 in that and a quadruple-zeta one, in PySCF (4 atoms): 72 s on 4 vCPUs (AMD EPYC).", "CCSD(T) in a triple-zeta basis, and MP2 in that and a quadruple-zeta one, in PySCF, 3 runs (4 atoms): 74 to 186 s each on 8 vCPUs (AMD EPYC)."]}